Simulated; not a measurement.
{"series": "Wet etching by HF with H₃O⁺, with 3 further water molecules: Si–SiH₃, with H or OH on the centre", "what_changes": "the number of OH groups on the centre", "about": "These values are gathered from the members' own records, and the series may have further members that aren't given here. A pair of members is compared in the methods that have both. The methods disagree on it if two put it in opposite orders, each by more than any stated margin, and it's otherwise too close to tell if one is within that margin. Signs are counted likewise. A percentage is null where the mean size is within the margin. Agreement between methods doesn't show that they're right.", "quantities": [{"quantity": "the free-energy barrier at 25 °C, in kJ/mol, as the largest rise from the separate reactants, their complex or an intermediate", "methods_and_checks": ["Each cluster is a free molecule, whose name gives the bond that breaks after a dash, or as atoms 1 and 2 of its SMILES, and one step's rate isn't a film's etch rate. The functionals' values are def2-TZVPD single points by PySCF 2.15.1, in SMD water unless another continuum is named, on B3LYP-D4's structures, which a learned potential proposed, and with B3LYP-D4's vibrations. Any CCSD(T) is Psi4 1.11's DLPNO, with MP2's correction to the basis limit and ωB97M-V's solvation. The separate reactants are the cluster alone, and the etchant with its waters, each at 1 mol/L but for water, which is pure. Every method's barrier is along the path whose top is the lowest found by ωB97M-V, though it may start from a minimum beside that path, and every method's highest free energy is on that same path, which needn't be the lowest by the other methods. These calculations missed their check against measurements. ωB97M-V's barriers are 13 kJ/mol (17%) off on average for molecules in water, and order 49 of 53 clearly different pairs rightly, but its differences are about as far off as the measured ones are large. Against films' etch rates it's 27 kJ/mol (30%) off for Si, Ge and their compounds, and 44 (54%) too low for metals' oxides. It orders only 24 of 35 clear pairs of films rightly, and wrongly makes nitride faster than silica in dilute HF, and Ge slower than Si in H₂O₂.", "The etchant's parts start together, and the cost of bringing them together from a dilute bath is left out."], "members": [{"member": "SiH₃–SiH₃", "note": "Direct. Its zero leaves out the coming together of HF and H₃O⁺ from a dilute bath, whose free energy is +21 kJ/mol by ωB97M-V at 1 mol/L, from three waters round each.", "ωB97M-V": 134.5, "PBE0-D3(BJ)": 135.4, "r²SCAN-D4": 133.5, "LC-ωPBE-D3(BJ)": 147.2, "CCSD(T)": 145.3, "ωB97M-V in C-PCM": 155.9}, {"member": "SiH₂(OH)–SiH₃", "note": "Associative. Its zero leaves out the coming together of HF and H₃O⁺ from a dilute bath, whose free energy is +21 kJ/mol by ωB97M-V at 1 mol/L, from three waters round each.", "ωB97M-V": 105.4, "PBE0-D3(BJ)": 106.1, "r²SCAN-D4": 102.4, "LC-ωPBE-D3(BJ)": 119.7, "CCSD(T)": 115.2, "ωB97M-V in C-PCM": 121.3}, {"member": "SiH(OH)₂–SiH₃", "note": "Associative. Its zero leaves out the coming together of HF and H₃O⁺ from a dilute bath, whose free energy is +21 kJ/mol by ωB97M-V at 1 mol/L, from three waters round each.", "ωB97M-V": 97.4, "PBE0-D3(BJ)": 102.1, "r²SCAN-D4": 99.8, "LC-ωPBE-D3(BJ)": 120.5, "CCSD(T)": 106.3, "ωB97M-V in C-PCM": 124.1}, {"member": "Si(OH)₃–SiH₃", "note": "Associative. Its zero leaves out the coming together of HF and H₃O⁺ from a dilute bath, whose free energy is +21 kJ/mol by ωB97M-V at 1 mol/L, from three waters round each.", "ωB97M-V": 94.3, "PBE0-D3(BJ)": 100.4, "r²SCAN-D4": 98.8, "LC-ωPBE-D3(BJ)": 118.8, "CCSD(T)": 103.2, "ωB97M-V in C-PCM": 119.4}], "agreement": {"margin": 4.0, "all methods": {"on_each_member's_sign": {"agree": 4, "disagree": 0}, "on_each_pair's_order": {"agree": 3, "disagree": 0, "too_close_to_tell": 3}}, "PBE0-D3(BJ) against ωB97M-V": {"on_each_member's_sign": {"agree": 4, "disagree": 0}, "on_each_pair's_order": {"agree": 4, "disagree": 0, "too_close_to_tell": 2}, "mean_difference": 3.1, "mean_absolute_difference_as_percent_of_the_mean_size": 2.9, "mean_absolute_difference_in_changes_between_members_as_percent_of_their_mean_size": 15.6}, "r²SCAN-D4 against ωB97M-V": {"on_each_member's_sign": {"agree": 4, "disagree": 0}, "on_each_pair's_order": {"agree": 3, "disagree": 0, "too_close_to_tell": 3}, "mean_difference": 0.725, "mean_absolute_difference_as_percent_of_the_mean_size": 2.5, "mean_absolute_difference_in_changes_between_members_as_percent_of_their_mean_size": 20.1}, "LC-ωPBE-D3(BJ) against ωB97M-V": {"on_each_member's_sign": {"agree": 4, "disagree": 0}, "on_each_pair's_order": {"agree": 3, "disagree": 0, "too_close_to_tell": 3}, "mean_difference": 18.6, "mean_absolute_difference_as_percent_of_the_mean_size": 17.3, "mean_absolute_difference_in_changes_between_members_as_percent_of_their_mean_size": 34.4}, "CCSD(T) against ωB97M-V": {"on_each_member's_sign": {"agree": 4, "disagree": 0}, "on_each_pair's_order": {"agree": 5, "disagree": 0, "too_close_to_tell": 1}, "mean_difference": 9.6, "mean_absolute_difference_as_percent_of_the_mean_size": 8.9, "mean_absolute_difference_in_changes_between_members_as_percent_of_their_mean_size": 5.1}, "ωB97M-V in C-PCM against ωB97M-V": {"on_each_member's_sign": {"agree": 4, "disagree": 0}, "on_each_pair's_order": {"agree": 3, "disagree": 0, "too_close_to_tell": 3}, "mean_difference": 22.3, "mean_absolute_difference_as_percent_of_the_mean_size": 20.6, "mean_absolute_difference_in_changes_between_members_as_percent_of_their_mean_size": 28.1}}}, {"quantity": "the path's highest free energy above the separate reactants at 25 °C, in kJ/mol", "methods_and_checks": ["Each cluster is a free molecule, whose name gives the bond that breaks after a dash, or as atoms 1 and 2 of its SMILES, and one step's rate isn't a film's etch rate. The functionals' values are def2-TZVPD single points by PySCF 2.15.1, in SMD water unless another continuum is named, on B3LYP-D4's structures, which a learned potential proposed, and with B3LYP-D4's vibrations. Any CCSD(T) is Psi4 1.11's DLPNO, with MP2's correction to the basis limit and ωB97M-V's solvation. The separate reactants are the cluster alone, and the etchant with its waters, each at 1 mol/L but for water, which is pure. Every method's barrier is along the path whose top is the lowest found by ωB97M-V, though it may start from a minimum beside that path, and every method's highest free energy is on that same path, which needn't be the lowest by the other methods. These calculations missed their check against measurements. ωB97M-V's barriers are 13 kJ/mol (17%) off on average for molecules in water, and order 49 of 53 clearly different pairs rightly, but its differences are about as far off as the measured ones are large. Against films' etch rates it's 27 kJ/mol (30%) off for Si, Ge and their compounds, and 44 (54%) too low for metals' oxides. It orders only 24 of 35 clear pairs of films rightly, and wrongly makes nitride faster than silica in dilute HF, and Ge slower than Si in H₂O₂.", "The etchant's parts start together, and the cost of bringing them together from a dilute bath is left out."], "members": [{"member": "SiH₃–SiH₃", "ωB97M-V": 134.5, "PBE0-D3(BJ)": 135.4, "r²SCAN-D4": 133.5, "LC-ωPBE-D3(BJ)": 147.2, "CCSD(T)": 145.3, "ωB97M-V in C-PCM": 155.9}, {"member": "SiH₂(OH)–SiH₃", "ωB97M-V": 105.4, "PBE0-D3(BJ)": 106.1, "r²SCAN-D4": 102.4, "LC-ωPBE-D3(BJ)": 119.7, "CCSD(T)": 115.2, "ωB97M-V in C-PCM": 121.3}, {"member": "SiH(OH)₂–SiH₃", "ωB97M-V": 97.4, "PBE0-D3(BJ)": 102.1, "r²SCAN-D4": 99.8, "LC-ωPBE-D3(BJ)": 120.5, "CCSD(T)": 106.3, "ωB97M-V in C-PCM": 124.1}, {"member": "Si(OH)₃–SiH₃", "ωB97M-V": 94.3, "PBE0-D3(BJ)": 100.4, "r²SCAN-D4": 98.8, "LC-ωPBE-D3(BJ)": 118.8, "CCSD(T)": 103.2, "ωB97M-V in C-PCM": 119.4}], "agreement": {"margin": 4.0, "all methods": {"on_each_member's_sign": {"agree": 4, "disagree": 0}, "on_each_pair's_order": {"agree": 3, "disagree": 0, "too_close_to_tell": 3}}, "PBE0-D3(BJ) against ωB97M-V": {"on_each_member's_sign": {"agree": 4, "disagree": 0}, "on_each_pair's_order": {"agree": 4, "disagree": 0, "too_close_to_tell": 2}, "mean_difference": 3.1, "mean_absolute_difference_as_percent_of_the_mean_size": 2.9, "mean_absolute_difference_in_changes_between_members_as_percent_of_their_mean_size": 15.6}, "r²SCAN-D4 against ωB97M-V": {"on_each_member's_sign": {"agree": 4, "disagree": 0}, "on_each_pair's_order": {"agree": 3, "disagree": 0, "too_close_to_tell": 3}, "mean_difference": 0.725, "mean_absolute_difference_as_percent_of_the_mean_size": 2.5, "mean_absolute_difference_in_changes_between_members_as_percent_of_their_mean_size": 20.1}, "LC-ωPBE-D3(BJ) against ωB97M-V": {"on_each_member's_sign": {"agree": 4, "disagree": 0}, "on_each_pair's_order": {"agree": 3, "disagree": 0, "too_close_to_tell": 3}, "mean_difference": 18.6, "mean_absolute_difference_as_percent_of_the_mean_size": 17.3, "mean_absolute_difference_in_changes_between_members_as_percent_of_their_mean_size": 34.4}, "CCSD(T) against ωB97M-V": {"on_each_member's_sign": {"agree": 4, "disagree": 0}, "on_each_pair's_order": {"agree": 5, "disagree": 0, "too_close_to_tell": 1}, "mean_difference": 9.6, "mean_absolute_difference_as_percent_of_the_mean_size": 8.9, "mean_absolute_difference_in_changes_between_members_as_percent_of_their_mean_size": 5.1}, "ωB97M-V in C-PCM against ωB97M-V": {"on_each_member's_sign": {"agree": 4, "disagree": 0}, "on_each_pair's_order": {"agree": 3, "disagree": 0, "too_close_to_tell": 3}, "mean_difference": 22.3, "mean_absolute_difference_as_percent_of_the_mean_size": 20.6, "mean_absolute_difference_in_changes_between_members_as_percent_of_their_mean_size": 28.1}}}]}